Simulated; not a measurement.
{"material": "P6/mmm SrPd₅(10-10) on I4/mmm Sr₄As₂O(110)", "family": "metals on semiconductors and insulators", "design": {"substrate": "Sr4As2O", "film": "SrPd5", "fit": 1}, "method": "One abrupt interface between two stoichiometric slabs in vacuum, at 0 K, with the film strained to the substrate. Indices are on the axes of each space group's standard setting. Each crystal was relaxed beforehand in r²SCAN+rVV10 in VASP. The learned potential PET-MAD ranked its faces and endings, and with D3 chose the arrangement, and but for magnetic metals and some other magnets set the film's thinning and inner displacements and each slab's far face, which DFT holds as they are. r²SCAN+rVV10 in our DFT code (PAW, 480 eV, dipole correction) relaxed up to 6 Å on each side of the interface, and the same atoms of each slab alone, for up to three pairs of endings. The values are those of the pair with the highest work of separation less the cost of its two cuts, which is the potential's less what the bare slabs gain in DFT. Band edges are those of the unstrained bulk crystals in HSE06, plus any spin–orbit shift from r²SCAN in VASP, lined up by the atoms' potentials in each slab's middle, and followed to the interface along any field there.", "check_against_measurements": {"summary": "The barriers were compared with published measurements on 249 pairs, whatever face was measured and with a pair's two barriers related by its measured gap, and were 0.45 eV off for electrons and 0.53 for holes (root mean square), with the largest misses on wide gaps. Their differences between two substrates under one metal beat predicting none, though for electrons only narrowly without the gaps of over 5 eV, but those between two metals on one substrate didn't: they were 0.44 eV off against 0.38, though 70% of those measured at 0.2 eV or more had the right sign. The works were compared with those of 62 pairs, mostly from liquid drops on ceramics or glass and then raised by 28% (the median by which the solid metals' calculated surface energies exceed their liquids' measured surface tensions), and were 0.76 J/m² too high on average, most of all on nitrides, SiC and diamond, and their differences were worse than predicting none (1.04 against 0.54 J/m²). The dipole is unchecked. Where two metals' barriers were calculated to differ by 0.65 eV or more, the measured difference was typically a third of that, so a ranking of metals is the calculation's, and may not hold in real contacts. The 25 electron barriers that were calculated at 0.6 eV or less, with 1.5 eV or more for holes, were 0.5 eV too low on average. About a fifth of the library was added after this comparison: most of its magnets, ordered alloys and semimetals, every crystal of over 24 atoms, and those with Pr, Nd or a noble gas. Eleven electron barriers with those metals, seven of them Cr's, were then 0.77 eV off, or 0.43 without Cr on BN, which was 2.2 eV too low. Three more were stopped unfinished.", "properties": {"electron barrier": {"bar": "missed, with an error in a change of substrate of 0.63 eV, against a bar of 0.40 and 1.31 for predicting no change", "least_change_taken_as_resolved": "0.65 eV"}, "hole barrier": {"bar": "missed, with an error in a change of substrate of 0.80 eV, against a bar of 0.40 and 1.71 for predicting no change", "least_change_taken_as_resolved": "0.8 eV"}}, "failed": {"a barrier's change between two metals on one substrate": "an error of 0.44 eV, against a bar of 0.40 and 0.38 for predicting no change", "work of separation": "an error in a change of 1.04 J/m², against a bar of 0.45 and 0.54 for predicting no change"}}, "known_limit": "Against measurements of liquid metals on crystals with a gap, this method's works of separation did worse than predicting no change. They are those of ideal, clean faces, and can be many times the measured ones, above all on diamond, SiC and nitrides. Our DFT code often warns that a k-mesh, which is shifted off Γ, lacks the crystal's symmetry. For 107 bulk crystals with that warning, the HSE06 gaps were within 0.1 eV of VASP's. Its effect on the slabs is untested.", "warnings": ["Nothing tests how far the two crystals would react in time, or whether this interface could be grown. Other faces, endings or oxygen contents can give very different values."], "caution": "Some of these results are doubtful; see the notes after them.", "substrate": {"formula": "Sr4As2O", "space_group": "I4/mmm", "lattice_lengths_A": [4.839, 4.839, 16.302], "face": "(110)", "cells_in_the_ending": 1, "outer_planes_before_relaxing": "Sr, Sr₂As₂O at 1.7 Å (the cut goes through a plane of Sr₂, and leaves it partly filled, with Sr)", "on_the_relaxed_bare_face": "each element's outermost atom lies at a depth of 0.0 Å for Sr, 1.3 Å for O and 1.6 Å for As", "hse06_gap_eV": 1.75, "r2scan_rvv10_gap_without_spin_orbit_coupling_eV": 1.52, "spin_orbit_coupling_included": true, "bare_ionisation_energy_eV": 2.48, "bare_electron_affinity_eV": 0.73}, "film": {"formula": "SrPd5", "space_group": "P6/mmm", "lattice_lengths_A": [5.387, 5.387, 4.39], "face": "(10-10)", "cells_in_the_ending": 1, "outer_planes_before_relaxing": "Pd, Pd₂ at 0.8 Å, Pd at 1.6 Å", "on_the_relaxed_bare_face": "each element's outermost atom lies at a depth of 0.0 Å for Pd and 3.1 Å for Sr", "note": "The lattice lengths are the unstrained crystal's, and the bare levels the strained film's.", "bare_work_function_eV": 5.22}, "fit": "5 cells of SrPd₅(10-10) on 2 of Sr₄As₂O(110), with [1-213] along [1-10], in 111.6 Å² and 188 atoms; the film is strained by −1.5% and −4.2% in the plane and +3.5% along its normal", "values": {"electron_barrier_eV": 1.11, "hole_barrier_eV": 0.63, "work_of_separation_J_per_m2": 1.91, "shortest_distance_across_A": 2.18, "interface_dipole_eV": 3.38}, "standard_errors": {}, "definitions": {"electron_barrier_eV": "The substrate's conduction edge less the Fermi level.", "hole_barrier_eV": "The Fermi level less the substrate's valence edge.", "work_of_separation_J_per_m2": "The energy to part the interface into two relaxed slabs, with the film still strained.", "shortest_distance_across_A": "The shortest distance between an atom of the substrate and one of the film.", "interface_dipole_eV": "How far joining raises the film's levels against the substrate's, from where a common vacuum level puts them."}, "search": ["the learned potential PET-MAD, with D3's dispersion, relaxed 32 placings of 2 pairs of endings, and has a work of separation of 2.02 J/m² for this one", "Sr₄As₂O ends, before relaxing and in one cell of its face, in Sr, Sr₂As₂O at 1.7 Å (the cut goes through a plane of Sr₂, and leaves it partly filled, with Sr)", "SrPd₅ ends, before relaxing and in one cell of its face, in Pd, Pd₂ at 0.8 Å, Pd at 1.6 Å"], "other_endings": ["in the same DFT with SrPd₅ ending in SrPd, Pd at 1.6 Å, Pd₂ at 2.3 Å, which ranks 1.06 J/m² behind: electron barrier 1.01 eV, hole barrier 0.73 eV, dipole +1.44 eV and work of separation 0.85 J/m², with a bare work function of 3.18 eV for SrPd₅ and Pd–As nearest across (its joined cell's furthest atom, of Sr, moved 0.96 Å)"], "bonding": "shortest distance across 2.18 Å (Pd–O, the film's atom first); contacts within 1.17 times their covalent radii and 0.7 Å of both atoms' shortest: Pd–O 0.9 per nm² at 2.18 Å, Pd–As 6.3 per nm² at 2.41–2.75 Å, Pd–Sr 16.1 per nm² at 2.85–3.66 Å", "structure": {"cell_A": [[6.843, 0.0, 0.0], [0.0, 16.302, 0.0], [0.0, 0.0, 50.4]], "symbols": "Sr Sr Sr As As O Sr Sr Sr Sr As As O Sr Sr Sr Sr As As O Sr Sr Sr Sr As As O Sr Sr Sr Sr As As O Sr Sr Sr Sr As As O Sr Sr Sr Sr As As O Sr Sr Sr Sr As As O Sr Sr Sr Sr As As O Sr Sr Sr Sr As As O Sr Sr Sr Sr As As O Sr Sr Sr Sr As As O Sr Sr Sr Sr As As O Sr Sr Sr Sr As As O Sr Sr Pd Pd Pd Pd Pd Sr Pd Pd Pd Pd Pd Sr Pd Pd Pd Pd Pd Sr Pd Pd Pd Pd Pd Sr Pd Pd Pd Pd Pd Sr Pd Pd Pd Pd Pd Sr Pd Pd Pd Pd Pd Sr Pd Pd Pd Pd Pd Sr Pd Pd Pd Pd Pd Sr Pd Pd Pd Pd Pd Sr Pd Pd Pd Pd Pd Sr Pd Pd Pd Pd Pd Sr Pd Pd Pd Pd Pd Sr Pd Pd Pd Pd Pd Sr Pd Pd Pd Pd Pd", "substrate_atoms": 98, "positions_from_the_learned_potential_A": [[4.74, 16.29, 6.68], [0.09, 2.76, 8.32], [3.52, 5.4, 8.32], [0.15, 5.84, 8.29], [3.57, 2.3, 8.29], [6.67, 16.28, 8.04], [1.85, 16.3, 9.54], [5.26, 16.3, 9.97], [3.4, 2.8, 11.55], [6.82, 5.35, 11.55], [3.48, 5.92, 11.55], [0.06, 2.22, 11.55], [3.4, 16.3, 11.5], [5.13, 0.0, 13.21], [1.71, 0.0, 13.21], [6.84, 2.82, 14.92], [3.42, 5.33, 14.92], [6.84, 5.94, 14.92], [3.42, 2.21, 14.92], [0.0, 0.0, 14.92], [1.71, 0.0, 16.63], [5.13, 0.0, 16.63], [3.42, 2.82, 18.34], [0.0, 5.33, 18.34], [3.42, 5.94, 18.34], [0.0, 2.21, 18.34], [3.42, 0.0, 18.34], [5.13, 0.0, 20.05], [1.71, 0.0, 20.05], [6.84, 2.82, 21.76], [3.42, 5.33, 21.76], [0.0, 5.94, 21.76], [3.42, 2.21, 21.76], [0.0, 0.0, 21.76], [1.71, 0.0, 23.47], [5.13, 0.0, 23.47], [3.36, 2.88, 25.19], [6.78, 5.34, 25.13], [3.46, 5.91, 25.07], [0.05, 2.23, 25.11], [3.43, 16.21, 25.21], [5.34, 0.04, 26.72], [1.89, 0.03, 27.19], [0.1, 2.91, 28.81], [3.43, 5.6, 28.78], [0.25, 5.99, 28.71], [3.57, 2.46, 28.29], [6.78, 16.16, 28.6], [4.76, 0.13, 29.95], [1.32, 8.14, 6.68], [3.51, 10.91, 8.32], [0.1, 13.55, 8.32], [3.57, 13.99, 8.29], [0.15, 10.46, 8.29], [3.25, 8.13, 8.04], [5.27, 8.15, 9.54], [1.84, 8.15, 9.97], [6.82, 10.95, 11.55], [3.4, 13.5, 11.55], [0.06, 14.08, 11.55], [3.48, 10.38, 11.55], [6.82, 8.15, 11.5], [1.71, 8.15, 13.21], [5.13, 8.15, 13.21], [3.42, 10.98, 14.92], [0.0, 13.48, 14.92], [3.42, 14.09, 14.92], [0.0, 10.37, 14.92], [3.42, 8.15, 14.92], [5.13, 8.15, 16.63], [1.71, 8.15, 16.63], [6.84, 10.98, 18.34], [3.42, 13.48, 18.34], [6.84, 14.09, 18.34], [3.42, 10.37, 18.34], [0.0, 8.15, 18.34], [1.71, 8.15, 20.05], [5.13, 8.15, 20.05], [3.42, 10.98, 21.76], [0.0, 13.48, 21.76], [3.42, 14.09, 21.76], [0.0, 10.37, 21.76], [3.42, 8.15, 21.76], [5.13, 8.15, 23.47], [1.71, 8.15, 23.47], [6.81, 11.05, 25.02], [3.38, 13.54, 25.14], [0.04, 14.11, 25.06], [3.46, 10.41, 24.97], [6.84, 7.9, 25.15], [1.89, 8.1, 26.67], [5.4, 8.08, 27.2], [3.62, 10.85, 28.19], [0.08, 13.49, 28.46], [3.53, 13.96, 28.41], [0.28, 10.49, 27.99], [3.41, 8.24, 28.41], [1.85, 8.7, 30.13], [4.36, 12.43, 43.59], [0.94, 12.43, 43.72], [2.31, 14.06, 42.13], [4.7, 14.87, 41.3], [6.76, 13.24, 41.31], [4.36, 12.43, 40.47], [6.42, 10.8, 38.89], [5.73, 14.06, 38.9], [4.36, 12.43, 37.32], [6.76, 13.24, 36.51], [4.7, 14.87, 36.5], [6.43, 10.81, 35.59], [4.27, 12.41, 34.08], [1.06, 12.54, 34.04], [2.26, 14.06, 32.13], [4.8, 14.75, 32.15], [6.68, 13.19, 31.56], [4.12, 12.74, 30.5], [0.26, 15.69, 43.59], [3.68, 15.69, 43.72], [5.05, 1.02, 42.13], [0.6, 1.83, 41.3], [2.65, 0.2, 41.31], [0.26, 15.69, 40.47], [2.31, 14.06, 38.89], [1.62, 1.02, 38.9], [0.25, 15.69, 37.32], [2.65, 0.2, 36.51], [0.6, 1.83, 36.5], [2.3, 14.04, 35.84], [0.33, 15.62, 34.1], [3.54, 15.61, 34.22], [5.03, 1.0, 32.85], [0.44, 1.59, 31.65], [2.66, 0.36, 31.99], [0.87, 15.57, 30.44], [5.73, 5.91, 43.59], [2.31, 5.91, 43.72], [3.68, 7.54, 42.13], [6.07, 8.35, 41.3], [1.28, 6.72, 41.31], [5.73, 5.91, 40.47], [0.94, 4.28, 38.89], [0.26, 7.54, 38.9], [5.73, 5.91, 37.32], [1.28, 6.72, 36.51], [6.07, 8.35, 36.5], [0.93, 4.29, 35.76], [5.73, 5.86, 34.05], [2.31, 5.87, 34.12], [3.67, 7.53, 32.38], [6.0, 8.41, 31.58], [1.15, 6.67, 31.91], [5.74, 5.85, 30.74], [2.99, 2.65, 43.59], [6.42, 2.65, 43.72], [0.94, 4.28, 42.13], [3.34, 5.09, 41.3], [5.39, 3.46, 41.31], [2.99, 2.65, 40.47], [5.05, 1.02, 38.89], [4.36, 4.28, 38.9], [2.99, 2.65, 37.32], [5.39, 3.46, 36.51], [3.34, 5.09, 36.5], [5.06, 1.03, 35.62], [2.91, 2.73, 34.09], [6.49, 2.77, 34.05], [0.87, 4.12, 32.04], [3.33, 5.03, 31.77], [5.23, 3.29, 31.53], [2.75, 2.67, 30.59], [1.63, 9.17, 43.59], [5.05, 9.17, 43.72], [6.41, 10.8, 42.13], [1.97, 11.61, 41.3], [4.02, 9.98, 41.31], [1.62, 9.17, 40.47], [3.68, 7.54, 38.89], [2.99, 10.8, 38.9], [1.62, 9.17, 37.32], [4.02, 9.98, 36.51], [1.97, 11.61, 36.5], [3.69, 7.52, 35.73], [1.68, 9.12, 34.1], [5.0, 9.09, 34.09], [6.49, 10.78, 32.76], [1.85, 11.53, 31.42], [4.06, 10.24, 31.76], [6.21, 10.84, 30.18]], "relaxed_positions_A": [[4.74, 16.29, 6.68], [0.09, 2.76, 8.32], [3.52, 5.4, 8.32], [0.15, 5.84, 8.29], [3.57, 2.3, 8.29], [6.67, 16.28, 8.04], [1.85, 16.3, 9.54], [5.26, 16.3, 9.97], [3.4, 2.8, 11.55], [6.82, 5.35, 11.55], [3.48, 5.92, 11.55], [0.06, 2.22, 11.55], [3.4, 16.3, 11.5], [5.13, 0.0, 13.21], [1.71, 0.0, 13.21], [6.84, 2.82, 14.92], [3.42, 5.33, 14.92], [6.84, 5.94, 14.92], [3.42, 2.21, 14.92], [0.0, 0.0, 14.92], [1.71, 0.0, 16.63], [5.13, 0.0, 16.63], [3.42, 2.82, 18.34], [0.0, 5.33, 18.34], [3.42, 5.94, 18.34], [0.0, 2.21, 18.34], [3.42, 0.0, 18.34], [5.13, 0.0, 20.05], [1.71, 0.0, 20.05], [6.84, 2.82, 21.76], [3.42, 5.33, 21.76], [0.0, 5.94, 21.76], [3.42, 2.21, 21.76], [0.0, 0.0, 21.76], [1.71, 0.0, 23.47], [5.13, 0.0, 23.47], [3.42, 2.93, 25.17], [6.8, 5.34, 24.92], [3.46, 5.96, 25.12], [0.06, 2.24, 25.16], [3.43, 16.17, 25.24], [5.32, 0.02, 26.77], [1.85, 0.2, 27.12], [0.06, 3.26, 29.06], [3.41, 5.79, 29.06], [0.13, 6.52, 29.38], [3.72, 2.6, 28.35], [6.83, 15.98, 28.53], [5.03, 0.21, 30.07], [1.32, 8.14, 6.68], [3.51, 10.91, 8.32], [0.1, 13.55, 8.32], [3.57, 13.99, 8.29], [0.15, 10.46, 8.29], [3.25, 8.13, 8.04], [5.27, 8.15, 9.54], [1.84, 8.15, 9.97], [6.82, 10.95, 11.55], [3.4, 13.5, 11.55], [0.06, 14.08, 11.55], [3.48, 10.38, 11.55], [6.82, 8.15, 11.5], [1.71, 8.15, 13.21], [5.13, 8.15, 13.21], [3.42, 10.98, 14.92], [0.0, 13.48, 14.92], [3.42, 14.09, 14.92], [0.0, 10.37, 14.92], [3.42, 8.15, 14.92], [5.13, 8.15, 16.63], [1.71, 8.15, 16.63], [6.84, 10.98, 18.34], [3.42, 13.48, 18.34], [6.84, 14.09, 18.34], [3.42, 10.37, 18.34], [0.0, 8.15, 18.34], [1.71, 8.15, 20.05], [5.13, 8.15, 20.05], [3.42, 10.98, 21.76], [0.0, 13.48, 21.76], [3.42, 14.09, 21.76], [0.0, 10.37, 21.76], [3.42, 8.15, 21.76], [5.13, 8.15, 23.47], [1.71, 8.15, 23.47], [6.8, 11.11, 25.01], [3.33, 13.59, 25.07], [0.01, 14.13, 25.09], [3.47, 10.41, 25.02], [6.83, 7.8, 25.19], [1.86, 8.13, 26.72], [5.33, 8.11, 27.14], [3.6, 10.95, 28.12], [0.14, 13.51, 28.77], [3.28, 14.17, 28.86], [0.26, 10.52, 27.99], [3.38, 8.31, 28.45], [1.97, 8.91, 30.27], [4.38, 12.18, 43.69], [0.96, 12.18, 43.81], [2.33, 13.81, 42.22], [4.72, 14.63, 41.4], [6.78, 13.0, 41.4], [4.38, 12.18, 40.56], [6.44, 10.55, 38.99], [5.75, 13.81, 39.0], [4.38, 12.18, 37.42], [6.78, 12.99, 36.61], [4.72, 14.62, 36.6], [6.44, 10.55, 35.67], [4.31, 12.19, 34.14], [1.04, 12.26, 34.13], [2.07, 14.01, 32.09], [4.65, 14.57, 32.12], [6.52, 12.86, 31.84], [4.1, 12.56, 30.55], [0.28, 15.44, 43.69], [3.7, 15.44, 43.81], [5.07, 0.77, 42.22], [0.62, 1.59, 41.4], [2.67, -0.05, 41.4], [0.28, 15.44, 40.56], [2.33, 13.82, 38.99], [1.64, 0.77, 39.0], [0.27, 15.44, 37.42], [2.67, -0.05, 36.61], [0.62, 1.58, 36.6], [2.32, 13.78, 35.93], [0.37, 15.34, 34.21], [3.56, 15.36, 34.32], [5.19, 0.66, 33.03], [0.52, 1.4, 31.78], [2.79, 0.25, 32.16], [1.52, 15.89, 30.08], [5.75, 5.66, 43.69], [2.33, 5.66, 43.81], [3.7, 7.29, 42.22], [6.09, 8.11, 41.4], [1.3, 6.48, 41.4], [5.75, 5.66, 40.56], [0.96, 4.03, 38.99], [0.27, 7.29, 39.0], [5.75, 5.66, 37.42], [1.3, 6.47, 36.61], [6.09, 8.1, 36.6], [0.96, 4.06, 35.86], [5.78, 5.71, 34.17], [2.26, 5.71, 34.13], [3.76, 7.28, 32.39], [5.88, 8.19, 30.97], [1.27, 6.47, 31.67], [5.61, 5.46, 31.08], [3.01, 2.4, 43.69], [6.44, 2.4, 43.81], [0.96, 4.03, 42.22], [3.35, 4.85, 41.4], [5.41, 3.21, 41.4], [3.01, 2.4, 40.56], [5.07, 0.77, 38.99], [4.38, 4.03, 39.0], [3.01, 2.4, 37.42], [5.41, 3.21, 36.61], [3.35, 4.84, 36.6], [5.08, 0.78, 35.78], [2.97, 2.52, 34.21], [6.49, 2.51, 34.2], [0.78, 3.96, 32.29], [3.25, 4.7, 31.88], [5.17, 2.94, 31.73], [2.69, 2.44, 30.54], [1.64, 8.92, 43.69], [5.07, 8.92, 43.81], [6.43, 10.55, 42.22], [1.99, 11.37, 41.4], [4.04, 9.74, 41.4], [1.64, 8.92, 40.56], [3.7, 7.29, 38.99], [3.01, 10.55, 39.0], [1.64, 8.92, 37.42], [4.04, 9.73, 36.61], [1.99, 11.36, 36.6], [3.71, 7.26, 35.81], [1.77, 8.88, 34.21], [5.03, 8.84, 34.16], [6.62, 10.32, 32.76], [1.92, 11.44, 31.64], [4.13, 10.06, 31.9], [6.11, 10.72, 30.17]], "largest_force_eV_per_A": 0.029}, "notes_on_the_results": {"warnings": ["Sr₄As₂O's bare levels, and so the dipole, are those of its partly filled plane, and may be far from a real surface's. So may the line-up, where the crystals hardly bond.", "The joined cell has rearranged, moving an atom of Pd in SrPd₅ by 3.1 Å, and another search could end elsewhere."]}, "run_times": ["structure search with the learned potential PET-MAD and D3 (188 atoms): 462 s on 16 vCPUs (AMD EPYC).", "r²SCAN+rVV10 potentials and edges of a bulk crystal in our DFT code (7 atoms): 9 s on 16 vCPUs (Intel Xeon).", "HSE06 band edges of a bulk crystal in our DFT code (7 atoms): 8 s on 16 vCPUs (AMD EPYC).", "r²SCAN+rVV10 relaxation of a slab in our DFT code, 7 runs (90 to 188 atoms): 94 to 4,666 s each on 16 vCPUs (Intel Xeon).", "r²SCAN+rVV10 single point of a slab in our DFT code, 2 runs (188 atoms): 763 to 1,173 s each on 60 vCPUs (Intel Xeon).", "r²SCAN+rVV10 single point of a slab in our DFT code, 3 runs (90 to 98 atoms): 107 to 390 s each on 16 vCPUs (Intel Xeon)."]}